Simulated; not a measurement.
{"formula": "Ra3Sc2UO9", "space_group": "P-3m1", "property": "orbital make-up of the electronic states", "method": {"name": "r²SCAN, with Löwdin's projections of the states", "program": "our DFT code", "known_error": "In our tests on 61 crystals, our DFT code and VASP agreed within 0.05 eV on a centre and 1 point on a share nine times in ten, but another choice of orbitals often changes a share by 10 to 60% of itself, and typically moves a centre by 0.1 eV, or by 0.3 for an early metal's d and 0.7 for a metal's p."}, "notes": ["Our DFT code projects the states on free atoms' orbitals, made orthogonal by Löwdin's method, and our own script averages over energy, so counts and shares are approximate.", "A shell's centre is the mean energy of the middle 80% of its filled states, over all its element's atoms, and its marks are the means around their 10% and 90% points. Its count includes its share of the bonds, so a formally empty shell has one too.", "What a shell has below the lowest energy that is counted, as in the 2s bands of N, O and F, is left out, so its count can be short.", "Energies are from the valence-band top, and states are counted down to −12 eV. A shell may have gaps between its marks, so its centre is a mean and needn't be a level. Weight in a distant band can pull a mark far out, and the centre too.", "In reality the 5f states of U are much changed by spin–orbit coupling and by correlation, which are left out, so their figures are only a rough guide.", "The shares of the highest filled and the lowest empty state are means over any states that are degenerate with them. Those within 0.3 eV can differ, since a flatter band nearby can outweigh that state.", "The rest of the states lies in shells that aren't named, such as most elements' outer s, or in no orbital, as between the atoms. Most metals' empty p shells aren't projected on, so their neighbours' counts and shares take in part of that weight.", "The empty d shell of Ra is projected on for the shares, and not for the counts.", "The d shells of Ra, Sc and U are wide enough to take in part of the neighbours' states, so their weight in the filled states can be too high.", "The remaining notes are on the crystal's structure and ground state.", "Nearly all the compounds of Ra from which the hull is built are copies of like elements' compounds, so a missing competing phase is likelier than usual.", "Where empty 5f levels set the gap, that in r²SCAN can be far narrower than a hybrid functional's, and we haven't tested it against measurement.", "With spin–orbit coupling a gap in r²SCAN is usually too narrow, so it needn't be nearer the real one than the gap without."], "structure": {"cell": {"a": 6.012, "c": 7.411}, "sites": [["Ra", "1a", 0, 0, 0], ["Ra", "2d", "1/3", "2/3", 0.3207], ["Sc", "2d", "1/3", "2/3", 0.8511], ["U", "1b", 0, 0, 0.5], ["O", "3e", 0.5, 0, 0], ["O", "6i", 0.1639, 0.8361, 0.6629]], "relaxed_in": "r²SCAN", "starting_structure": "a guess, made by putting other elements into another crystal's structure, with its cell estimated from like compounds, by learned potentials and a fit to DFT's volumes"}, "values": {"filled_shells": {"Sc 3d": {"electrons_per_atom": 1.2, "centre_eV": -2.05, "lower_mark_eV": -4.3, "upper_mark_eV": -1.0}, "U 6d": {"electrons_per_atom": 1.9, "centre_eV": -3.31, "lower_mark_eV": -7.1, "upper_mark_eV": -2.3}, "U 5f": {"electrons_per_atom": 2.5, "centre_eV": -2.08, "lower_mark_eV": -2.7, "upper_mark_eV": -1.0}, "O 2p": {"electrons_per_atom": 5.0, "centre_eV": -1.78, "lower_mark_eV": -3.4, "upper_mark_eV": -0.5}}, "shares_within_0.3_eV_of_the_valence_band_top_percent": {"O 2p": 92, "Ra 6d": 2, "U 5f": 1, "Sc 3d": 1, "the rest": 4}, "shares_within_0.3_eV_of_the_conduction_band_bottom_percent": {"U 5f": 99, "Ra 6d": 1, "the rest": 1}, "shares_of_the_highest_filled_state_percent": {"O 2p": 93, "U 5f": 2, "Ra 6d": 1, "the rest": 4}, "shares_of_the_lowest_empty_state_percent": {"U 5f": 99, "the rest": 1}}, "ground_state": {"method": "r²SCAN", "program": "our DFT code", "energy_above_hull_meV_per_atom": 0, "magnetic_order": "none"}, "run_times": {"this_property": ["Our DFT code, r²SCAN single point with density of states, 2 runs (15 atoms, 100 k-points, 968-point k-mesh for the density of states): 33 to 40 s each on 16 vCPUs (Intel Xeon).", "Of these, the runs added for the analysis of the shells (methods run: r²SCAN) used 11 vCPU-minutes.", "Of these, the runs added for the analysis of the band edges (methods run: r²SCAN) used 8.8 vCPU-minutes.", "A calculation may also rest on runs that weren't added for it."]}}